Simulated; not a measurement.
{"formula": "MgZr2Al3", "space_group": "R-3m", "property": "orbital make-up of the electronic states", "method": {"name": "r²SCAN, with Löwdin's projections of the states", "program": "our DFT code", "known_error": "In our tests on 61 crystals, our DFT code and VASP agreed within 0.05 eV on a centre and 1 point on a share nine times in ten, but another choice of orbitals often changes a share by 10 to 60% of itself, and typically moves a centre by 0.1 eV, or by 0.3 for an early metal's d and 0.7 for a metal's p."}, "notes": ["Our DFT code projects the states on free atoms' orbitals, made orthogonal by Löwdin's method, and our own script averages over energy, so counts and shares are approximate.", "A shell's centre is the mean energy of the middle 80% of its filled states, over all its element's atoms, and its marks are the means around their 10% and 90% points. Its count includes its share of the bonds, so a formally empty shell has one too.", "Energies are from the Fermi level, and states are counted down to −17 eV. A shell may have gaps between its marks, so its centre is a mean and needn't be a level. Weight in a distant band can pull a mark far out, and the centre too.", "Densities of states are of both spins, and are converged to about 5%, except beside narrow peaks and in dips. Those at the Fermi level are averaged over about 0.1 eV, so beside a steep edge they take in its tail.", "The rest of the states lies in shells that aren't named, such as most elements' outer s, or in no orbital, as between the atoms. Most metals' empty p shells aren't projected on, so their neighbours' counts and shares take in part of that weight."], "structure": {"cell": {"a": 5.394, "c": 13.226}, "sites": [["Mg", "3a", 0, 0, 0], ["Zr", "6c", 0, 0, 0.3759], ["Al", "9d", 0.5, 0, 0.5]], "relaxed_in": "r²SCAN", "starting_structure": "a guess, made by putting other elements into another crystal's structure, and relaxing or resizing it with learned potentials"}, "values": {"filled_shells": {"Zr 4d": {"electrons_per_atom": 3.2, "centre_eV": -1.37, "lower_mark_eV": -4.1, "upper_mark_eV": -0.2}, "Al 3p": {"electrons_per_atom": 2.5, "centre_eV": -3.01, "lower_mark_eV": -6.7, "upper_mark_eV": -0.8}}, "states_at_the_fermi_level_per_eV_per_atom": 0.46, "mean_states_per_eV_per_atom_in_ranges_from_the_fermi_level": {"−1.5 to 0 eV": 0.71, "−0.3 to 0 eV": 0.62, "0 to 0.3 eV": 0.53, "0 to 1.5 eV": 0.42}, "shares_at_the_fermi_level_percent": {"Zr 4d": 80, "Al 3p": 10, "the rest": 10}, "states_at_the_fermi_level_per_eV_per_atom_of_its_element": {"Zr 4d": 1.1, "Al 3p": 0.092}}, "ground_state": {"method": "r²SCAN", "program": "our DFT code", "energy_above_hull_meV_per_atom": 60, "magnetic_order": "none"}, "notes_on_the_results": {"notes": ["Within 1.5 eV of the Fermi level the density of states, per eV and atom and averaged over about 0.1 eV, is highest (0.93) at −0.35 eV. It stays above half of that from −2.58 to −0.03 eV, which reaches beyond those 1.5 eV. Within 1.5 eV of the Fermi level it is lowest (0.080) at +0.40 eV."]}, "run_times": {"this_property": ["Our DFT code, r²SCAN single point with density of states (6 atoms, 8×8×8 k-mesh, 15×15×15 k-mesh for the density of states): 8 s on 16 vCPUs (AMD EPYC)."]}}